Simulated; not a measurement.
{"formula": "TiPt7Ge2", "space_group": "I4/mmm", "property": "orbital make-up of the electronic states", "method": {"name": "r²SCAN, with Löwdin's projections of the states", "program": "our DFT code", "known_error": "In our tests on 61 crystals, our DFT code and VASP agreed within 0.05 eV on a centre and 1 point on a share nine times in ten, but another choice of orbitals often changes a share by 10 to 60% of itself, and typically moves a centre by 0.1 eV, or by 0.3 for an early metal's d and 0.7 for a metal's p."}, "notes": ["Our DFT code projects the states on free atoms' orbitals, made orthogonal by Löwdin's method, and our own script averages over energy, so counts and shares are approximate.", "A shell's centre is the mean energy of the middle 80% of its filled states, over all its element's atoms, and its marks are the means around their 10% and 90% points. Its count includes its share of the bonds, so a formally empty shell has one too.", "Energies are from the Fermi level, and states are counted down to −12 eV, or −17 for Ti 3d, Ge 4s and Ge 4p. A shell may have gaps between its marks, so its centre is a mean and needn't be a level. Weight in a distant band can pull a mark far out, and the centre too.", "Densities of states are of both spins, and are converged to about 5%, except beside narrow peaks and in dips. Those at the Fermi level are averaged over about 0.1 eV, so beside a steep edge they take in its tail.", "The rest of the states lies in shells that aren't named, such as most elements' outer s, or in no orbital, as between the atoms. Most metals' empty p shells aren't projected on, so their neighbours' counts and shares take in part of that weight.", "These states are calculated without spin–orbit coupling, which would split Pt 5d."], "values": {"filled_shells": {"Ti 3d": {"electrons_per_atom": 2.7, "centre_eV": -3.26, "lower_mark_eV": -6.0, "upper_mark_eV": -0.9}, "Pt 5d": {"electrons_per_atom": 9.0, "centre_eV": -3.79, "lower_mark_eV": -6.2, "upper_mark_eV": -1.6}, "Ge 4s": {"electrons_per_atom": 1.4, "centre_eV": -10.11, "lower_mark_eV": -11.7, "upper_mark_eV": -2.9}, "Ge 4p": {"electrons_per_atom": 2.8, "centre_eV": -5.11, "lower_mark_eV": -7.4, "upper_mark_eV": -1.4}}, "states_at_the_fermi_level_per_eV_per_atom": 0.32, "mean_states_per_eV_per_atom_in_ranges_from_the_fermi_level": {"−1.5 to 0 eV": 0.45, "−0.3 to 0 eV": 0.35, "0 to 0.3 eV": 0.36, "0 to 1.5 eV": 0.71}, "shares_at_the_fermi_level_percent": {"Pt 5d": 52, "Ge 4p": 14, "Ti 3d": 13, "Ge 4s": 2, "the rest": 18}, "states_at_the_fermi_level_per_eV_per_atom_of_its_element": {"Ti 3d": 0.43, "Pt 5d": 0.24, "Ge 4s": 0.039, "Ge 4p": 0.23}}, "structure": {"cell": {"a": 3.976, "c": 20.233}, "sites": [["Ti", "2a", 0, 0, 0], ["Pt", "2b", 0, 0, 0.5], ["Pt", "4d", 0, 0.5, 0.25], ["Pt", "8g", 0, 0.5, 0.0951], ["Ge", "4e", 0, 0, 0.3269]], "relaxed_in": "r²SCAN", "starting_structure": "a guess, made by putting other elements into another crystal's structure, and relaxing or resizing it with learned potentials"}, "ground_state": {"method": "r²SCAN", "program": "our DFT code", "energy_above_hull_meV_per_atom": 0, "magnetic_order": "none"}, "notes_on_the_results": {"notes": ["Within 1.5 eV of the Fermi level the density of states, per eV and atom and averaged over about 0.1 eV, is highest (1.53) at +1.20 eV. Within 1.5 eV of the Fermi level it is lowest (0.32) at the Fermi level."]}, "run_times": {"this_property": ["Our DFT code, r²SCAN single point with density of states (10 atoms, 9×9×9 k-mesh, 17×17×17 k-mesh for the density of states): 29 s on 16 vCPUs (AMD EPYC)."]}}